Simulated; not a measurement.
{"material": "amorphous As₂₉Ge₇Te₆₄", "family": "chalcogenide glasses", "design": {"Ge": 7, "As": 29, "Sb": 0, "Si": 0, "Ga": 0, "chalcogens": {"Te": 100}}, "nominal_atomic_percent": {"As": 29, "Ge": 7, "Te": 64.0}, "method": "One small cell of this glass, which a learned potential quenched from the melt. r²SCAN-D3 in the DFT code relaxed the atoms without spin, in a cell whose volume the potential had set, and HSE06 was run on the result. A gap lies between a cell's highest filled and lowest empty levels at Γ. The gap without tail states leaves about four orbitals per hundred atoms out of each band. The formation energy is from the elements' crystals, with no correction. The quench is many orders of magnitude faster than any real melt's, and the glass has no hydrogen or pores, so a deposited film may be denser or lighter. This composition may crystallise or unmix when it is really melted. In tests r²SCAN-D3 lowered the potential's resting cells by 20 to 75 meV/atom, so the potential's structures are approximate.", "check_against_measurements": "None of these values has been checked against measurements.", "atoms_in_the_cell": {"As": 24, "Ge": 6, "Te": 53}, "shows_crystalline_order": false, "formation_energy_ev_per_atom": 0.095, "r2scan_gap_ev": 0.454, "r2scan_gap_without_tail_states_ev": 0.992, "hse06_gap_ev": 0.738, "hse06_gap_without_tail_states_ev": 1.333, "relaxation": {"converged": true, "steps": 13, "energy_change_ev": -2.058, "largest_force_left_ev_per_angstrom": 0.048}, "structure_from_the_learned_potential": {"cubic_cell_side_angstrom": 14.055, "positions_angstrom": {"As": [[4.503, 7.817, 4.305], [4.88, 3.922, 5.452], [5.793, 6.696, 12.518], [11.552, 10.0, 12.938], [9.498, 8.978, 3.547], [11.771, 11.062, 6.224], [4.401, 7.126, 1.909], [3.692, 1.524, 2.549], [7.627, 8.715, 9.991], [10.486, 11.262, 4.047], [6.769, 7.696, 1.408], [8.659, 1.267, 9.533], [7.807, 2.843, 7.788], [3.712, 10.311, 7.337], [10.271, 2.746, 10.732], [7.045, 0.859, 6.46], [11.444, 9.425, 10.472], [3.296, 13.215, 12.755], [4.847, 0.929, 7.63], [13.745, 4.088, 2.608], [11.568, 3.216, 1.675], [8.754, 2.47, 13.989], [13.219, 4.193, 9.409], [10.45, 1.17, 12.656]], "Ge": [[8.802, 8.931, 5.917], [9.967, 12.032, 7.654], [6.121, 5.988, 4.781], [13.256, 7.796, 0.942], [11.876, 3.817, 5.718], [3.511, 11.952, 9.214]], "Te": [[1.336, 1.397, 1.231], [4.955, 3.551, 13.944], [2.846, 0.267, 4.699], [11.214, 8.627, 6.95], [12.642, 5.831, 4.247], [6.615, 1.708, 12.661], [0.237, 1.045, 11.012], [9.637, 3.226, 4.512], [13.628, 6.675, 10.321], [3.119, 10.895, 11.549], [8.889, 4.437, 12.206], [11.12, 4.85, 7.973], [2.548, 10.579, 3.581], [9.6, 11.297, 10.149], [3.106, 4.048, 3.523], [1.459, 12.778, 0.546], [3.302, 9.245, 0.864], [13.661, 8.893, 3.311], [2.777, 5.082, 10.577], [3.141, 8.093, 8.638], [7.097, 9.838, 2.91], [12.587, 2.56, 13.32], [3.198, 7.203, 12.536], [7.987, 13.877, 2.295], [0.548, 5.586, 0.619], [12.733, 12.826, 11.424], [7.38, 12.47, 12.627], [5.46, 3.188, 8.9], [0.064, 9.448, 13.176], [6.774, 9.21, 12.443], [9.402, 12.225, 0.523], [5.269, 12.871, 0.457], [9.8, 7.346, 10.548], [2.716, 2.959, 12.363], [1.137, 3.756, 7.682], [6.387, 2.126, 4.226], [12.135, 0.699, 2.363], [5.655, 13.372, 9.551], [10.099, 0.381, 4.275], [6.141, 6.462, 9.917], [4.674, 12.292, 4.138], [1.396, 10.861, 6.23], [7.746, 11.285, 6.498], [7.53, 6.818, 6.798], [13.799, 11.563, 9.143], [13.857, 2.135, 5.867], [2.275, 6.601, 4.861], [12.663, 11.424, 2.556], [10.763, 7.814, 0.229], [1.57, 13.708, 8.673], [7.763, 5.674, 2.779], [0.42, 7.91, 7.992], [10.62, 0.5, 7.958]]}}, "structure_relaxed_by_dft": {"cubic_cell_side_angstrom": 14.055, "positions_angstrom": {"As": [[4.865, 8.013, 4.365], [4.586, 4.33, 5.478], [6.144, 6.674, 12.291], [11.343, 10.053, 12.924], [9.528, 8.984, 3.36], [11.692, 11.172, 6.019], [4.287, 7.145, 2.137], [3.617, 1.5, 2.774], [7.577, 9.086, 9.913], [10.365, 11.293, 3.852], [6.568, 7.546, 1.245], [8.571, 1.352, 9.439], [7.696, 2.925, 7.743], [3.614, 10.036, 7.454], [10.301, 2.76, 10.567], [6.849, 0.904, 6.54], [11.335, 9.542, 10.472], [3.465, 13.233, 12.683], [4.656, 1.028, 7.744], [13.738, 4.081, 2.371], [11.632, 2.963, 1.583], [8.735, 2.735, 13.844], [13.123, 4.079, 9.434], [10.267, 1.203, 12.53]], "Ge": [[8.892, 8.83, 5.741], [9.903, 12.038, 7.542], [6.278, 5.988, 4.606], [13.128, 7.815, 0.734], [11.955, 3.716, 5.599], [3.462, 11.851, 9.18]], "Te": [[1.389, 1.351, 1.274], [4.988, 3.656, 0.21], [2.633, 0.105, 4.797], [11.337, 8.688, 6.655], [12.715, 5.73, 4.13], [6.529, 1.838, 12.749], [0.895, 0.317, 11.173], [9.534, 3.16, 4.658], [13.391, 6.426, 10.646], [3.226, 10.798, 11.537], [9.164, 4.621, 12.044], [11.268, 4.953, 7.779], [2.528, 10.404, 3.576], [9.714, 11.556, 10.155], [2.946, 3.994, 3.51], [1.669, 12.78, 0.502], [3.409, 9.41, 1.127], [13.586, 8.805, 3.139], [3.078, 5.14, 10.857], [2.925, 8.157, 9.201], [7.214, 9.818, 2.496], [12.519, 2.391, 13.259], [3.53, 7.158, 12.679], [7.688, 0.048, 2.296], [0.476, 5.663, 0.446], [12.512, 12.969, 11.193], [7.496, 12.591, 12.8], [5.331, 3.283, 8.899], [13.943, 9.542, 13.025], [7.127, 9.119, 12.553], [9.486, 12.493, 0.657], [5.378, 12.668, 0.591], [9.667, 7.558, 10.025], [2.784, 3.089, 12.778], [1.17, 3.944, 7.817], [6.321, 2.099, 4.289], [12.471, 0.757, 2.822], [5.519, 13.382, 9.578], [9.932, 0.421, 4.124], [6.12, 6.836, 9.639], [4.508, 12.198, 4.485], [1.229, 10.54, 6.513], [7.66, 11.046, 6.558], [7.995, 6.512, 6.536], [13.752, 11.28, 8.989], [13.958, 2.107, 6.193], [3.003, 6.589, 5.606], [12.627, 11.3, 2.505], [10.621, 7.778, 0.034], [1.375, 13.539, 8.539], [7.73, 5.548, 2.44], [0.186, 7.932, 8.474], [10.434, 0.537, 7.754]]}}, "run_times": ["a learned potential's quench at 0.5 K/ps in LAMMPS, 4 melts to a run, 4 runs (400 atoms): 7,585 to 7,648 s each on 4 vCPUs (AMD EPYC).", "a learned potential's quench of 6 small cells in LAMMPS (83 atoms): 212 s on 4 vCPUs (AMD EPYC).", "r²SCAN-D3 relaxation, 6 runs (81 to 83 atoms): 149 to 409 s each on 16 vCPUs (AMD EPYC, Intel Xeon).", "r²SCAN-D3 single point, 6 runs (81 to 83 atoms): 20 to 64 s each on 16 vCPUs (AMD EPYC, Intel Xeon).", "HSE06 single point, 6 runs (81 to 83 atoms): 241 to 657 s each on 16 vCPUs (AMD EPYC, Intel Xeon)."]}